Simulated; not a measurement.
{"property": "energy of slip along a plane", "host": "SiC", "host_structure": "4H", "slip": "slip by 1/3[2 -1 -1 0] on (0 0 0 1), in the shuffle set", "condition": "10×10²⁰ free electrons per cm³", "series": ["The slip by 1/3[2 -1 -1 0] on (0 0 0 1), in the shuffle set in 4H-SiC, by free carriers"], "definition": "It's the generalised stacking-fault energy: the excess over the perfect crystal, for each unit of area, as the crystal above a plane slips on that below. Its highest value is the unstable fault energy, and isn't a dislocation's Peierls barrier. On the straight path the atoms and the cell relax only along the normal. Its second half mirrors its first. On the free path they also relax sideways, at right angles to the vector. No atom relaxes along the vector, and the plane keeps its smallest cell, so a lower route may exist. Where the plane has unlike gaps between its layers of atoms, the curve is for one of them, which the structure shows. The carriers have a uniform background of opposite charge in place of dopants, in the neutral crystal's lattice. The smearing weakens their binding, and a deep level can draw only on the carriers of this short cell.", "method": "r²SCAN, with plane waves and PAW, in a leaning periodic cell of 16 atoms with no vacuum, and one slip plane in its 20 Å. The learned potential PET-MAD mapped 121 shifts, up to 1.1 Å to either side of the straight path, in the unstrained neutral crystal. Its lowest route gave the free path's starts. The plane waves faded out smoothly about a cutoff of 390 eV, with Gaussian smearing of 0.1 eV, and energies are taken to zero width. It was relaxed on 12×12×1 (generalised) k-points, and its energy is on 26×26×2 (generalised). The DFT code's search for lower electronic states ran on each final structure, and included magnetic ones. HSE06, PBEsol and LDA repeated the highest points as single points on r²SCAN's structures, at 390, 390 and 390 eV. The structures were scaled by 1.000 for PBEsol and 0.994 for LDA, which brings the pure host to that functional's own volume. HSE06 took the coarser mesh, and its energies add r²SCAN's change from that to the finer one. There is no spin–orbit coupling, and no vibration or temperature. Neighbours are listed out to 2.30 Å, or to 1.22 times the nearest one's distance if that is more.", "known_errors": "The energy of slip hasn't been checked against measurements. Cells half as long again moved six curves' tops by 0.3% on average. A search on a wider grid, with about four times the points, found no lower unbroken path for any of 20 curves drawn at random. The effect of strain or of carriers hasn't been checked against measurements.", "geometry_r2SCAN": {"vector_in_the_printed_cells_ang": [-1.539, 2.665, 0.0], "its_length_ang": 3.078, "gap_between_the_atomic_planes_ang": 1.895}, "straight_path": {"highest_energy_mJ_per_m2": {"r2SCAN": 3870, "HSE06": 3944, "PBEsol": 3530, "LDA": 3642}, "agreement": "The methods agree on the sign. They span 414, or 11% of their mean size.", "its_share_of_the_vector": 0.5, "steepest_slope_r2SCAN_GPa": 39.57, "curve_r2SCAN": {"share_of_the_vector": [0.083, 0.167, 0.25, 0.333, 0.417, 0.5], "energy_mJ_per_m2": [199, 780, 1665, 2667, 3512, 3870], "restoring_stress_GPa": [15.45, 29.37, 38.51, 37.85, 25.67, 0.0], "expansion_along_the_normal_ang": [0.0, 0.02, 0.04, 0.09, 0.14, 0.16], "shortest_distance_across_the_plane_ang": ["Si–C 1.91", "Si–C 1.95", "Si–C 2.04", "Si–C 2.18", "Si–C 2.35", "Si–C 2.51"]}, "at_the_highest_point_r2SCAN": {"on_the_coarser_mesh_mJ_per_m2": 3863, "nearest_inequivalent_atoms": [{"element": "Si", "height_ang": -3.56, "neighbours_ang": "4 C at 1.887", "bader_charge_e": 2.88}, {"element": "C", "height_ang": -1.67, "neighbours_ang": "1 Si at 1.884, 3 Si at 1.902", "bader_charge_e": -2.84}, {"element": "Si", "height_ang": -0.99, "neighbours_ang": "3 C at 1.902", "bader_charge_e": 2.49}, {"element": "C", "height_ang": 0.99, "neighbours_ang": "3 Si at 1.877", "bader_charge_e": -2.63}, {"element": "Si", "height_ang": 1.6, "neighbours_ang": "3 C at 1.877, 1 C at 1.920", "bader_charge_e": 2.87}, {"element": "C", "height_ang": 3.52, "neighbours_ang": "3 Si at 1.880, 1 Si at 1.920", "bader_charge_e": -2.89}], "cell_ang": [[3.078, 0.0, 0.0], [1.539, 2.665, 0.0], [-0.769, 1.333, 20.315]], "atoms_ang": ["C 3.078 1.777 0.865", "Si 1.539 2.665 1.490", "C 1.539 2.665 3.377", "Si 1.539 0.888 4.016", "C 1.539 0.888 5.904", "Si 1.539 2.665 6.543", "C 1.539 2.665 8.427", "Si 3.078 1.777 9.106", "C 2.308 3.110 11.094", "Si 2.308 1.333 11.698", "C 2.308 1.333 13.618", "Si 0.769 2.221 14.231", "C 0.769 2.221 16.143", "Si 2.308 1.333 16.755", "C 2.308 1.333 18.655", "Si 2.308 3.110 19.280"]}}, "free_path": {"highest_energy_mJ_per_m2": {"r2SCAN": 3607, "HSE06": 3687, "PBEsol": 3273, "LDA": 3379}, "agreement": "The methods agree on the sign. They span 414, or 12% of their mean size.", "its_share_of_the_vector": 0.5, "curve_r2SCAN": {"share_of_the_vector": [0.083, 0.167, 0.25, 0.333, 0.417, 0.5, 0.583, 0.667, 0.75, 0.833, 0.917], "energy_mJ_per_m2": [199, 770, 1619, 2547, 3300, 3607, 3300, 2547, 1619, 770, 199], "restoring_stress_GPa": [15.35, 28.57, 36.34, 34.5, 22.36, 0.0, -22.36, -34.5, -36.34, -28.57, -15.35], "expansion_along_the_normal_ang": [0.0, 0.02, 0.04, 0.07, 0.1, 0.1, 0.1, 0.07, 0.04, 0.02, 0.0], "move_to_the_side_ang": [-0.01, -0.06, -0.13, -0.22, -0.32, -0.39, -0.32, -0.22, -0.13, -0.06, -0.01], "shortest_distance_across_the_plane_ang": ["Si–C 1.91", "Si–C 1.95", "Si–C 2.03", "Si–C 2.17", "Si–C 2.33", "Si–C 2.49", "Si–C 2.33", "Si–C 2.17", "Si–C 2.03", "Si–C 1.95", "Si–C 1.91"]}, "at_the_highest_point_r2SCAN": {"on_the_coarser_mesh_mJ_per_m2": 3599, "nearest_inequivalent_atoms": [{"element": "Si", "height_ang": -3.51, "neighbours_ang": "1 C at 1.881, 3 C at 1.889", "bader_charge_e": 2.88}, {"element": "C", "height_ang": -1.63, "neighbours_ang": "1 Si at 1.866, 1 Si at 1.881, 2 Si at 1.914", "bader_charge_e": -2.85}, {"element": "Si", "height_ang": -0.96, "neighbours_ang": "1 C at 1.866, 2 C at 1.914", "bader_charge_e": 2.53}, {"element": "C", "height_ang": 0.96, "neighbours_ang": "1 Si at 1.864, 2 Si at 1.892", "bader_charge_e": -2.64}, {"element": "Si", "height_ang": 1.59, "neighbours_ang": "1 C at 1.864, 2 C at 1.892, 1 C at 1.915", "bader_charge_e": 2.85}, {"element": "C", "height_ang": 3.5, "neighbours_ang": "3 Si at 1.880, 1 Si at 1.915", "bader_charge_e": -2.89}], "cell_ang": [[3.078, 0.0, 0.0], [1.539, 2.665, 0.0], [-0.432, 1.528, 20.253]], "atoms_ang": ["C 3.089 1.783 0.896", "Si 1.550 2.672 1.522", "C 1.551 2.672 3.408", "Si 1.551 0.895 4.048", "C 1.549 0.894 5.935", "Si 1.549 2.671 6.575", "C 1.591 2.696 8.455", "Si 3.159 1.824 9.122", "C 2.678 3.323 11.052", "Si 2.661 1.536 11.673", "C 2.657 1.534 13.588", "Si 1.117 2.422 14.201", "C 1.117 2.422 16.112", "Si 2.655 1.533 16.725", "C 2.656 1.534 18.623", "Si 2.656 3.311 19.250"]}}, "perfect_crystal_r2SCAN": {"space_group": "P6_3mc (186)", "unstrained_cell_to_which_the_indices_refer": {"a_ang": 3.078, "b_ang": 3.078, "c_ang": 10.076, "alpha": 90.0, "beta": 90.0, "gamma": 120.0}, "bulk_modulus_at_fixed_shape_and_sites_GPa": 227, "unstrained_gap_eV": 2.61, "atoms": [{"element": "C", "neighbours_ang": "3 Si at 1.884, 1 Si at 1.895", "bader_charge_e": -2.9}, {"element": "Si", "neighbours_ang": "4 C at 1.885", "bader_charge_e": 2.89}, {"element": "C", "neighbours_ang": "4 Si at 1.886", "bader_charge_e": -2.91}, {"element": "Si", "neighbours_ang": "3 C at 1.885, 1 C at 1.895", "bader_charge_e": 2.88}]}, "run_times": ["r²SCAN relaxation of the perfect crystal, in the DFT code (8 atoms): 12 s on 8 vCPUs (AMD EPYC).", "a search of paths of slip on the learned potential PET-MAD (16 atoms): 24 s on 16 vCPUs (Intel Xeon).", "r²SCAN single points of the perfect crystal, in the DFT code (16 atoms): 21 s on 8 vCPUs (AMD EPYC).", "r²SCAN relaxations and single points along a slip, in the DFT code, 3 runs (16 atoms): 57 to 682 s each on 16 vCPUs (AMD EPYC).", "HSE06 single points on r²SCAN's structures, in the DFT code (16 atoms): 181 s on 16 vCPUs (AMD EPYC).", "PBEsol search for the perfect crystal's volume, in the DFT code (8 atoms): 4 s on 8 vCPUs (AMD EPYC).", "PBEsol single points on r²SCAN's structures, in the DFT code (16 atoms): 45 s on 16 vCPUs (AMD EPYC).", "LDA search for the perfect crystal's volume, in the DFT code (8 atoms): 5 s on 8 vCPUs (AMD EPYC).", "LDA single points on r²SCAN's structures, in the DFT code (16 atoms): 43 s on 16 vCPUs (AMD EPYC)."]}